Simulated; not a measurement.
{"property": "cleavage", "host": "GeTe", "host_structure": "polar rhombohedral", "plane": "(1 1 -2 0)", "series": ["The cleavage of polar rhombohedral GeTe", "The cleavage of polar rhombohedral crystals on (1 1 -2 0)"], "definition": "The work of separation is the energy to part the crystal at a cut, per unit area, and so is the sum of the two new faces' energies. The rigid one moves the two sides apart with no atom relaxed, and the traction is its slope with the opening. The cut is the one with the lowest relaxed work that was found in the plane's own cell, and the lowest work also counts any wider cell that was searched. Griffith's toughness is the stress intensity at which a sharp mode-I crack on this plane releases the lowest work, by anisotropic elasticity in plane strain. It is given as a range over the directions of the crack's front. It leaves out lattice trapping and plastic flow, so a ductile metal's real toughness is far higher. The z axis is the plane's normal, so a slab's upper face is (1 1 -2 0).", "method": "r²SCAN in VASP 6.6.1 (a patched build), on 16 atoms that are 16.8 Å thick, in a cell of 4.41 × 6.08 Å at 86°, with about 12.5 Å of vacuum once they're apart. The learned potential PET-MAD ranked 2 cuts of the plane's own cell, and searched the lowest for other forms, in 34 relaxations from shakes and bursts of heat. It searched 3 doubled cells and the 2×2 one likewise, for reconstructions and stepped cuts, in 4698 more. r²SCAN then relaxed the starts that are listed, and every value and structure here is DFT's. No atom was added or removed, and a reconstruction of a longer period would be missed. Proposed forms in which a layer peels off were left out, since in a metastable crystal they begin another phase. So were clean faces on which the search's heat or hard shakes had put an atom on another element's site, or sunk one metal below another, which takes diffusion. The slab's middle, with 4 of its atoms, was held as in the crystal. The rest was relaxed on 18 k-points, and the energy is on 44 k-points, with Gaussian smearing of 0.1 eV and, where its faces differ, a dipole correction. A relaxation had that only if the slab has a gap and its two vacuum levels differ by over 1 eV. The closed cell has the same points in the plane, and its cut was opened by lengthening its third vector, with fewer points along that as it opens. All values are from plane waves to 600 eV and the PAW datasets Ge_d_GW and Te (but Te_GW in HSE06). Stresses were corrected for the basis's Pulay stress. Moments, parallel on each face, were tried on the atoms that lose bonds, in the rigid cut and in any low slab with a gap under 0.6 eV. A magnetic state is given if it's over 4 meV lower, so where moments are just setting in, a traction can be too high by a few per cent of the peak. PBEsol and r²SCAN+rVV10 repeated the key energies, and the traction at r²SCAN's peak, as single points on its structures, strained to their own lattices, but for r²SCAN+rVV10, which is on r²SCAN's. HSE06 repeated the relaxed work on the unstrained structures and 8 k-points, with r²SCAN's change to the finer mesh added. The other functionals had the starting moments of r²SCAN's magnetic states, and tried no others. Bader's charges are from critic2. Neighbours are listed out to 3.44 Å, or to 1.22 times the nearest one's distance if that is more, and gaps are those on the k-mesh. There is no spin–orbit coupling, zero-point motion or temperature.", "known_errors": "On the cases calculated so far, the main method missed its check against published measurements, most of them taken from abstracts or at second hand: Griffith's toughness was off by 31% (0.18 MPa√m) at the median of 37 measured planes of brittle crystals, and too low in 25, and the order was right in 92% of the pairs whose measurements differ by over 30%. The plane of lowest toughness was one that is seen to cleave most readily in 36 of 47 crystals. In a sample of planes, a finer k-mesh or a thicker slab moved the work by under 1%, but by 3% where a face reconstructs deeply. Single points in a second code, our DFT code, on the same structures gave most works within 2%, and all within about 4%. With dispersion a slab still attracts its images: twice the vacuum raised such functionals' works by up to 0.013 J/m², which is 3% of a layered crystal's. A harder search of the wider cells was then added wherever a wider form competes, except in metallic elements, but such a plane may have a still lower one. The traction is that of the cut of the lowest rigid work, and on the learned potential another cut's peak is over 10% lower in 4% of planes.", "rigid_work_of_separation_J_per_m2": {"r2SCAN": 1.114, "PBEsol": 1.187, "r2SCAN+rVV10": 1.404}, "relaxed_work_of_separation_J_per_m2": {"r2SCAN": 0.711, "PBEsol": 0.866, "r2SCAN+rVV10": 1.006, "HSE06": 0.679}, "relaxed_work_of_separation_in_a_wider_cell_J_per_m2": {"r2SCAN": 0.656, "PBEsol": 0.847, "r2SCAN+rVV10": 0.974, "HSE06": 0.593}, "agreement_on_the_lowest_work": "The methods span 0.381 J/m², or 50% of their mean size.", "peak_traction_GPa": {"r2SCAN": 7.48, "PBEsol": 8.26, "r2SCAN+rVV10": 8.24}, "agreement_on_the_traction": "The methods span 0.78 GPa, or 10% of their mean size.", "opening_at_the_peak_r2SCAN_ang": 0.6, "Griffith_toughness_r2SCAN_MPa_sqrt_m": [0.197, 0.232], "stiffness_along_the_normal_r2SCAN_GPa": 92, "cut": {"bonds_broken_in_the_cell": "2 Ge–Te of 2.82 Å, 2 Ge–Te of 3.30 Å", "outermost_atoms": "1 Ge + 1 Te on both faces", "gap_between_its_atomic_planes_ang": 2.09, "bonds_broken_per_nm2": 15.0, "rigid_work_per_broken_bond_r2SCAN_eV": 0.46}, "perfect_crystal_r2SCAN": {"space_group": "R3m (160)", "conventional_cell_to_which_the_indices_refer": {"a_ang": 4.19, "c_ang": 11.051, "gamma": 120.0}, "gap_eV": 0.59, "atoms": [{"element": "Ge", "neighbours_ang": "3 Te at 2.817, 3 Te at 3.297", "bader_charge_e": 0.4}, {"element": "Te", "neighbours_ang": "3 Ge at 2.817, 3 Ge at 3.297", "bader_charge_e": -0.4}]}, "rigid_opening_r2SCAN": {"columns": ["opening_ang", "energy_J_per_m2", "traction_GPa", "gap_eV"], "rows": ["0 | 0.0 | 0.0 | 0.61", "0.15 | 0.031 | 3.83 | 0.6", "0.3 | 0.108 | 6.08 | 0.57", "0.45 | 0.209 | 7.21 | 0.54", "0.6 | 0.32 | 7.48 | 0.51", "0.8 | 0.467 | 7.03 | 0.49", "1.05 | 0.629 | 5.86 | 0.49", "1.4 | 0.801 | 3.98 | 0.51", "1.9 | 0.952 | 2.15 | 0.52", "2.6 | 1.051 | 0.85 | 0.53", "3.6 | 1.093 | 0.27 | 0.56", "apart | 1.114 | – | 0.56"]}, "starts_on_the_coarser_mesh_r2SCAN": [{"start": "the rigid cut", "work_J_per_m2": 0.71, "ended": "as the one given"}, {"start": "a shake of the best", "work_J_per_m2": 0.71}, {"start": "the potential's lowest", "cells": 2, "cut": "another, which is stepped", "work_J_per_m2": 0.66, "ended": "as the one given"}, {"start": "a shake of the best", "cells": 2, "cut": "another, which is stepped", "work_J_per_m2": 0.66}, {"start": "the potential's lowest", "cells": 2, "work_J_per_m2": 0.68}], "relaxed_slab_r2SCAN": {"slab_gap_eV": 0.82, "ionisation_energy_of_the_highest_filled_level_which_may_be_a_surface_state_eV": 4.96, "outermost_atoms_of_either_face": [{"element": "Te", "depth_ang": 0.0, "moved_outwards_ang": -0.01, "moved_sideways_ang": 0.11, "neighbours_ang": "1 Ge at 2.652, 1 Ge at 2.744, 1 Ge at 3.080", "bader_charge_e": -0.43}, {"element": "Ge", "depth_ang": 0.24, "moved_outwards_ang": -0.24, "moved_sideways_ang": 0.35, "neighbours_ang": "1 Te at 2.652, 1 Te at 2.807, 1 Te at 2.912", "bader_charge_e": 0.39}, {"element": "Ge", "depth_ang": 1.88, "moved_outwards_ang": 0.2, "moved_sideways_ang": 0.21, "neighbours_ang": "1 Te at 2.744, 1 Te at 2.866, 1 Te at 3.066, 1 Te at 3.080, 1 Te at 3.232, 1 Te at 3.319", "bader_charge_e": 0.44}, {"element": "Te", "depth_ang": 2.03, "moved_outwards_ang": 0.06, "moved_sideways_ang": 0.06, "neighbours_ang": "1 Ge at 2.807, 1 Ge at 2.866, 1 Ge at 2.912, 1 Ge at 2.955, 1 Ge at 3.232, 1 Ge at 3.421", "bader_charge_e": -0.39}], "structure": {"cell_ang": [[4.407, 0.0, 0.0], [0.423, 6.066, 0.0], [0.0, 0.0, 27.2]], "atoms_ang": ["Ge -4.477 1.749 6.491", "Te -9.196 -1.677 6.255", "Ge -6.347 4.616 8.140", "Te -11.154 1.412 8.281", "Ge -8.191 7.771 10.553", "Te -13.141 4.411 10.438", "Ge -10.110 10.724 12.535", "Te -15.061 7.473 12.535", "Ge -12.101 13.757 14.629", "Te -17.052 10.506 14.629", "Ge -14.166 16.870 16.611", "Te -19.116 13.510 16.726", "Ge -16.306 19.780 19.024", "Te -21.113 16.577 18.883", "Ge -18.418 22.979 20.673", "Te -23.137 19.553 20.909"]}}, "slab_in_the_wider_cell_r2SCAN": {"cell": "6.08 × 8.81 Å at 94°", "sort": "a stepped cut, which shares the atoms otherwise between the sides", "slab_gap_eV": 0.86, "ionisation_energy_of_the_highest_filled_level_which_may_be_a_surface_state_eV": 4.79, "outermost_atoms_of_either_face": [{"element": "Te", "depth_ang": 0.0, "neighbours_ang": "1 Ge at 2.720, 1 Ge at 2.751, 1 Ge at 2.864, 1 Ge at 3.384", "bader_charge_e": -0.43}, {"element": "Ge", "depth_ang": 0.27, "neighbours_ang": "1 Te at 2.720, 1 Te at 2.742, 1 Te at 2.783, 1 Te at 3.384", "bader_charge_e": 0.39}, {"element": "Te", "depth_ang": 1.99, "neighbours_ang": "1 Ge at 2.766, 1 Ge at 2.783, 1 Ge at 2.907, 1 Ge at 3.215, 1 Ge at 3.350", "bader_charge_e": -0.44}, {"element": "Te", "depth_ang": 2.02, "neighbours_ang": "2 Ge at 2.744, 1 Ge at 2.787, 1 Ge at 3.338", "bader_charge_e": -0.39}, {"element": "Ge", "depth_ang": 2.03, "neighbours_ang": "1 Te at 2.747, 1 Te at 2.821, 1 Te at 2.864, 1 Te at 3.204, 1 Te at 3.338", "bader_charge_e": 0.44}], "structure": {"cell_ang": [[0.423, 6.066, 0.0], [-8.814, 0.0, 0.0], [0.0, 0.0, 29.3]], "atoms_ang": ["Ge -4.501 1.680 6.575", "Te -11.246 1.269 8.327", "Ge -2.304 4.604 8.335", "Te -4.740 -1.685 6.309", "Ge -6.118 4.751 8.355", "Te -13.018 4.419 10.411", "Ge -3.828 7.642 10.416", "Te -6.670 1.448 8.302", "Ge -8.139 7.774 10.493", "Te -15.061 7.473 12.534", "Ge -5.703 10.724 12.534", "Te -8.708 4.423 10.439", "Ge -10.110 10.724 12.534", "Te -17.052 10.506 14.629", "Ge -7.694 13.757 14.629", "Te -10.654 7.473 12.534", "Ge -12.101 13.757 14.629", "Te -19.044 13.539 16.724", "Ge -9.686 16.790 16.724", "Te -12.646 10.506 14.629", "Ge -14.093 16.790 16.724", "Te -21.082 16.554 18.819", "Ge -11.699 19.906 18.765", "Te -14.637 13.539 16.724", "Ge -16.202 19.773 18.842", "Te -23.196 19.466 20.932", "Ge -14.254 22.802 20.924", "Te -16.578 16.550 18.847", "Ge -18.068 22.949 20.904", "Te -25.080 22.579 22.950", "Ge -16.027 25.944 22.684", "Te -18.620 19.645 20.957"]}}, "run_times": ["r²SCAN relaxation of the crystal, in VASP (2 atoms): 570 s on 16 vCPUs (AMD EPYC).", "a search of cuts and their faces on the learned potential PET-MAD (16 atoms): 102 s on 16 vCPUs (AMD EPYC).", "r²SCAN relaxation of a slab, in VASP, 5 runs (16 to 32 atoms): 1,205 to 3,215 s each on 16 vCPUs (AMD EPYC, Intel Xeon).", "r²SCAN relaxation of a slab, from a shake, in VASP, 2 runs (16 to 32 atoms): 491 to 2,840 s each on 16 vCPUs (AMD EPYC, Intel Xeon).", "r²SCAN single point of the closed cell, in VASP, 2 runs (16 atoms): 57 to 602 s each on 16 vCPUs (AMD EPYC).", "r²SCAN single point of a slab, in VASP, 7 runs (16 to 32 atoms): 159 to 2,172 s each on 16 vCPUs (AMD EPYC, Intel Xeon).", "r²SCAN single point of a partly opened cut, in VASP, 10 runs (16 atoms): 430 to 615 s each on 16 vCPUs (AMD EPYC, Intel Xeon).", "PBEsol relaxation of the crystal, in VASP (2 atoms): 159 s on 16 vCPUs (AMD EPYC).", "PBEsol single point of the closed cell, in VASP (16 atoms): 167 s on 16 vCPUs (AMD EPYC).", "PBEsol single point of a slab, in VASP, 4 runs (16 to 32 atoms): 147 to 1,319 s each on 16 vCPUs (AMD EPYC, Intel Xeon).", "PBEsol single point of a partly opened cut, in VASP (16 atoms): 318 s on 16 vCPUs (AMD EPYC).", "r²SCAN+rVV10 single point of the closed cell, in VASP (16 atoms): 440 s on 16 vCPUs (AMD EPYC).", "r²SCAN+rVV10 single point of a slab, in VASP, 4 runs (16 to 32 atoms): 722 to 2,320 s each on 16 vCPUs (AMD EPYC).", "r²SCAN+rVV10 single point of a partly opened cut, in VASP (16 atoms): 606 s on 16 vCPUs (AMD EPYC).", "HSE06 single point of the closed cell, in VASP (16 atoms): 816 s on 32 vCPUs (Intel Xeon).", "HSE06 single point of a slab, in VASP, 3 runs (16 to 32 atoms): 927 to 2,184 s each on 32 vCPUs (AMD EPYC).", "a search of faces in a wider cell on the learned potential PET-MAD, 9 runs (32 to 64 atoms): 392 to 6,360 s each on 16 vCPUs (AMD EPYC, Intel Xeon).", "r²SCAN trial of moments, in VASP (32 atoms): 2,718 s on 16 vCPUs (AMD EPYC).", "r²SCAN phonons and stiffness of the unstrained crystal, in VASP (32 atoms): 3,924 s on 32 vCPUs (AMD EPYC)."]}